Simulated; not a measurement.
{"property": "segregation of a dopant, solute or vacancy to a planar fault", "host": "SiC", "host_structure": "zinc-blende", "fault": "intrinsic stacking fault on (1 1 1)", "guest": "Te on a site of Si, neutral", "series": ["Guests on sites of Si at the intrinsic stacking fault on (1 1 1) in zinc-blende SiC"], "definition": "A segregation energy is that of the cell with the guest at a site, less that with it at the reference, 12.9 Å from the fault's middle. A negative one means that the fault binds the guest. The record is for this charge alone, which needn't be the stable one.", "method": "r²SCAN in VASP 6.6.1, with plane waves and PAW, in a fixed periodic cell of 264 sites, in which the faults lie 28 Å apart and the guest 10.7 Å from its images. The learned potential PET-MAD, which knows no charge, relaxed 24 starts, with the guest or its neighbours pushed off each site. r²SCAN relaxed every atom, from each ideal site, and from six pushes of the guest or a neighbour, shaken and without symmetry. It took the PAW files C, Si and Te_GW, and our own optimiser moved the atoms. Any Bader charges are critic2's, on VASP's grid, and any moments are within the PAW spheres. The plane waves had a cutoff of 500 eV, with Gaussian smearing of 0.01 eV, and energies are taken to zero width. The k-mesh was 2×2×1, shifted off Γ. Each final structure was run with and without spin, unless it had closed shells and a gap of over 0.4 eV, and the lower state kept. HSE06 and PBEsol repeated the main sites as single points on r²SCAN's structures, at 500 and 500 eV. The structures were scaled by 1.001 for PBEsol, which brings the pure host to that functional's own volume. HSE06 began from r²SCAN's spin, at the one k-point (¼, ¼, ¼) and with a coarser grid for the orbitals, and its energies add r²SCAN's change from those to its own mesh and grid. There is no spin–orbit coupling, and no vibration or temperature. Neighbours are listed out to 2.30 Å, or to 1.22 times the nearest one's distance if that is more. The clean fault's and the perfect crystal's values are from smaller cells, with their own meshes and cutoffs.", "known_errors": "No segregation energy has been checked against a measurement. Wider or longer cells moved ten guests' energies by 0.003 eV (3%) on average, and at most by 0.019. A search with about three times the starts, and harder shakes, changed one of 32 cases drawn at random by over 0.01 eV: an interstitial H, by 0.08. None of those guests had a lone pair. Any checks and tests that are quoted were made in another program, our DFT code, on like cells. On 33 cases in semiconductors, the two programs' segregation energies differed on average by 0.005 eV (2%) in r²SCAN and 0.004 (2%) in HSE06, and at most by 0.04 of 1.5 eV.", "doubts": ["Some of these results are doubtful; see the notes after them."], "segregation_energy_on_the_site_nearest_the_fault's_middle_eV": {"r2SCAN": 0.717, "HSE06": 0.844, "PBEsol": 0.674}, "agreement": "The methods agree on the sign. They span 0.17, or 23% of their mean size.", "lowest_site_near_the_fault": {"height_ang": -4.73, "segregation_energy_eV": {"r2SCAN": 0.301, "HSE06": 0.302, "PBEsol": 0.3}}, "sites": [{"height_ang": 0.32, "segregation_energy_eV": {"r2SCAN": 0.717, "HSE06": 0.844, "PBEsol": 0.674}, "r2SCAN": {"without_the_guest": {"stacking": "hexagonal", "neighbours_ang": "3 C at 1.886, 1 C at 1.891"}, "neighbours_ang": "2 C at 2.075, 2 C at 2.086", "move_off_the_site_ang": 0.01, "bader_charge_e": 1.5, "gap_on_a_mesh_that_misses_the_band_edges_eV": 0.0}}, {"height_ang": -2.21, "segregation_energy_eV": {"r2SCAN": 0.438, "HSE06": 0.374, "PBEsol": 0.656}, "r2SCAN": {"without_the_guest": {"stacking": "hexagonal", "neighbours_ang": "4 C at 1.888"}, "neighbours_ang": "3 C at 2.083, 1 C at 2.252", "move_off_the_site_ang": 0.34, "bader_charge_e": 1.2, "gap_on_a_mesh_that_misses_the_band_edges_eV": 0.36}}, {"height_ang": 2.83, "segregation_energy_eV": {"r2SCAN": 0.492}, "r2SCAN": {"without_the_guest": {"stacking": "cubic", "neighbours_ang": "4 C at 1.885"}, "neighbours_ang": "1 C at 2.086, 2 C at 2.098, 1 C at 2.218", "move_off_the_site_ang": 0.33, "bader_charge_e": 1.2, "gap_on_a_mesh_that_misses_the_band_edges_eV": 0.22}}, {"height_ang": -4.73, "segregation_energy_eV": {"r2SCAN": 0.301, "HSE06": 0.302, "PBEsol": 0.3}, "r2SCAN": {"without_the_guest": {"stacking": "cubic", "neighbours_ang": "4 C at 1.885"}, "neighbours_ang": "3 C at 2.050, 1 C at 2.059", "move_off_the_site_ang": 0.02, "bader_charge_e": 1.5, "gap_on_a_mesh_that_misses_the_band_edges_eV": 0.0}}, {"height_ang": -12.27, "segregation_energy_eV": {"r2SCAN": 0.008}, "r2SCAN": {"without_the_guest": {"stacking": "cubic", "neighbours_ang": "4 C at 1.885"}, "neighbours_ang": "4 C at 2.051", "move_off_the_site_ang": 0.01, "bader_charge_e": 1.5, "gap_on_a_mesh_that_misses_the_band_edges_eV": 0.0}}, {"height_ang": 12.89, "role": "the reference", "stands_at_eV": 0.0, "r2SCAN": {"without_the_guest": {"stacking": "cubic", "neighbours_ang": "4 C at 1.885"}, "neighbours_ang": "4 C at 2.051", "move_off_the_site_ang": 0.01, "bader_charge_e": 1.5, "gap_on_a_mesh_that_misses_the_band_edges_eV": 0.0}}], "change_in_the_fault's_energy_for_each_percent_of_those_sites_mJ_per_m2": {"about": "It's an estimate for dilute guests spread at random, with no segregation. One part sums the energies on the 4 atomic planes of Si nearest the fault, and is uncertain by about 0.6, from the reference alone. The other is from the fault's own stress, as each per cent changes the lattice by +0.128%, taken as alike along all axes.", "r2SCAN": 39.5, "its_parts": {"from_the_sites": 38.0, "from_the_lattice": 1.4}}, "relaxation_volume_at_the_reference_from_the_cell's_pressure_r2SCAN_ang3": 7.9, "clean_fault_r2SCAN": {"energy_mJ_per_m2": 17.3, "expansion_along_the_normal_ang": 0.017, "volume_for_each_site_ang3": 10.32}, "perfect_crystal_r2SCAN": {"space_group": "F-43m (216)", "unstrained_cell_to_which_the_indices_refer": {"a_ang": 4.354, "b_ang": 4.354, "c_ang": 4.354, "alpha": 90.0, "beta": 90.0, "gamma": 90.0}, "bulk_modulus_at_fixed_shape_and_sites_GPa": 228, "unstrained_gap_on_its_own_denser_mesh_eV": 1.73}, "structures_r2SCAN": {"about": "The atoms are those nearest the guest, in Å from it, with z along the fault's normal.", "cell_ang": [[9.236, -5.333, 0.0], [0.0, 10.665, 0.0], [0.0, 0.0, 27.668]], "at_a_height_of_0.32_ang": ["Te 0.000 0.000 0.000", "C 0.013 1.954 -0.699", "C 1.699 -0.966 -0.699", "C 0.013 0.007 2.084", "C -1.700 -0.981 -0.709", "C 0.006 0.003 -3.131", "Si -1.564 -2.727 0.002", "Si -3.144 0.010 0.002", "Si 1.576 -2.722 0.004", "Si -1.569 2.726 0.004", "Si 1.589 2.727 0.005", "Si 3.156 0.013 0.005", "Si -1.577 -0.911 2.583", "Si 0.009 1.837 2.584", "Si 1.596 -0.911 2.584", "Si -1.572 -0.907 -2.605", "Si 0.010 1.821 -2.604", "Si 1.582 -0.902 -2.603"], "at_the_reference": ["Te 0.000 0.000 0.000", "C 0.011 0.006 2.051", "C -0.006 -1.931 -0.692", "C -1.675 0.960 -0.692", "C 1.676 0.967 -0.683", "Si 1.585 -2.716 0.008", "Si -1.559 2.731 0.008", "Si -1.581 -0.913 2.561", "Si -1.587 -2.717 0.008", "Si -3.147 -0.016 0.007", "Si 1.562 2.734 0.011", "Si 3.149 -0.014 0.011", "Si 1.560 0.900 -2.589", "Si 1.596 -0.913 2.564", "Si 0.007 1.838 2.564", "Si -1.565 0.899 -2.593", "Si -0.004 -1.805 -2.593"]}, "notes_on_the_results": {"doubts": ["At some sites the cell has almost no gap, so a level is partly filled, and the guest needn't have the cell's charge.", "The lowest form found isn't the same at every site, so a lower one may have been missed at some.", "Every method takes the structures that r²SCAN prefers. At one or more sites, PBEsol probably prefers another form, so from its own lowest structures its energies would differ."]}, "run_times": ["r²SCAN relaxation of the perfect crystal, in VASP (2 atoms): 102 s on 16 vCPUs (AMD EPYC).", "r²SCAN relaxation of a fault, with single points of it and of the perfect crystal, in VASP (22 atoms): 481 s on 32 vCPUs (AMD EPYC).", "a search of a guest's sites and forms on the learned potential PET-MAD (264 atoms): 235 s on 16 vCPUs (AMD EPYC).", "r²SCAN runs of the wide cell without a guest, in VASP, 2 runs (264 atoms): 1,163 to 3,918 s each on 32 vCPUs (AMD EPYC, Intel Xeon).", "r²SCAN relaxation and single point of a guest at one site, in VASP, 42 runs (264 atoms): 3,236 to 10,790 s each on 32 vCPUs (AMD EPYC, Intel Xeon).", "HSE06 single points on r²SCAN's structures, in VASP, 4 runs (264 atoms): 1,691 to 4,765 s each on 32 vCPUs (AMD EPYC).", "PBEsol search for the perfect crystal's volume, in VASP (2 atoms): 15 s on 16 vCPUs (AMD EPYC).", "PBEsol single points on r²SCAN's structures, in VASP, 4 runs (264 atoms): 1,459 to 1,794 s each on 32 vCPUs (AMD EPYC, Intel Xeon)."]}